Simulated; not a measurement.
{"series": "O replaced by 2 Br, on a rearranged form of bare β-Ga₂O₃(010)", "what_changes": "the coverage", "about": "These values are gathered from the members' own records, and the series may have further members that aren't given here. A pair of members is compared in the methods that have both. The methods disagree on it if two put it in opposite orders, each by more than any stated margin, and it's otherwise too close to tell if one is within that margin. Signs are counted likewise. A percentage is null where the mean size is within the margin. Agreement between methods doesn't show that they're right.", "quantities": [{"quantity": "the mean energy of O(surface) + 2 HBr(g) → 2 Br(surface) + H₂O(g), in eV", "methods_and_checks": ["r²SCAN+rVV10, on the lowest structures that a search on learned potentials and DFT's relaxations found. A mean or a change counts from the starting surface. RPBE, rev-vdW-DF2 and HSE06 are single points on the r²SCAN+rVV10 structures and lattice, and of those only rev-vdW-DF2 has dispersion. The cell keeps the untreated lattice, so a modified layer can be strained. Energies have no zero-point, thermal or spin–orbit terms, and none is a barrier. These values haven't been checked against measurements. The starting surface is a rearranged form, which a search with nothing added found below the surface as it was first made."], "members": [{"member": "0.7 per nm², or 1/2 for each (1×1) cell of the unreconstructed face", "note": "Back bonds broken in the cell, besides those of the atoms that were exchanged: 5. Added atoms that lie beneath a neighbour: 0. Atoms other than H, N, O, S and halogens that lie over 1.2 Å from the starting places that they best match: 1 Ga (up to 1.3 Å). New bonds among the surface's own atoms: 2 Ga–O.", "r²SCAN+rVV10": -3.38, "RPBE": -2.39, "rev-vdW-DF2": -2.94, "HSE06": -3.11}, {"member": "2.9 per nm², or 2 for each (1×1) cell of the unreconstructed face", "note": "Back bonds broken in the cell, besides those of the atoms that were exchanged: 2. Added atoms that lie beneath a neighbour: 0. Atoms other than H, N, O, S and halogens that lie over 1.2 Å from the starting places that they best match: 2 Ga (up to 3.1 Å). New bonds among the surface's own atoms: 2 Ga–O.", "r²SCAN+rVV10": -2.68, "RPBE": -1.84, "rev-vdW-DF2": -2.41, "HSE06": -2.35}, {"member": "5.1 per nm², or 7/2 for each (1×1) cell of the unreconstructed face", "note": "Back bonds broken in the cell, besides those of the atoms that were exchanged: 6. Added atoms that lie beneath a neighbour: 2. Atoms other than H, N, O, S and halogens that lie over 1.2 Å from the starting places that they best match: 5 Ga (up to 4.8 Å; 1 lifted by over 1.5 Å, and at most 2.5). New bonds among the surface's own atoms: 5 Ga–O. These changes count from the rearranged start. Of the back bonds of the surface as it was first made it breaks fewer (5), so some may only undo that rearrangement.", "r²SCAN+rVV10": -2.04, "RPBE": -1.21, "rev-vdW-DF2": -1.83, "HSE06": -1.72}], "agreement": {"margin": 0.03, "all methods": {"on_each_member's_sign": {"agree": 3, "disagree": 0}, "on_each_pair's_order": {"agree": 3, "disagree": 0}}, "RPBE against r²SCAN+rVV10": {"on_each_member's_sign": {"agree": 3, "disagree": 0}, "on_each_pair's_order": {"agree": 3, "disagree": 0}, "mean_difference": 0.887, "mean_absolute_difference_as_percent_of_the_mean_size": 32.8, "mean_absolute_difference_in_changes_between_members_as_percent_of_their_mean_size": 11.9}, "rev-vdW-DF2 against r²SCAN+rVV10": {"on_each_member's_sign": {"agree": 3, "disagree": 0}, "on_each_pair's_order": {"agree": 3, "disagree": 0}, "mean_difference": 0.307, "mean_absolute_difference_as_percent_of_the_mean_size": 11.4, "mean_absolute_difference_in_changes_between_members_as_percent_of_their_mean_size": 17.2}, "HSE06 against r²SCAN+rVV10": {"on_each_member's_sign": {"agree": 3, "disagree": 0}, "on_each_pair's_order": {"agree": 3, "disagree": 0}, "mean_difference": 0.307, "mean_absolute_difference_as_percent_of_the_mean_size": 11.4, "mean_absolute_difference_in_changes_between_members_as_percent_of_their_mean_size": 4.5}}}, {"quantity": "the rise of the vacuum level over the slab's inside, in eV", "methods_and_checks": ["r²SCAN+rVV10, on the lowest structures that a search on learned potentials and DFT's relaxations found. A mean or a change counts from the starting surface. RPBE, rev-vdW-DF2 and HSE06 are single points on the r²SCAN+rVV10 structures and lattice, and of those only rev-vdW-DF2 has dispersion. The cell keeps the untreated lattice, so a modified layer can be strained. Energies have no zero-point, thermal or spin–orbit terms, and none is a barrier. These values haven't been checked against measurements. The starting surface is a rearranged form, which a search with nothing added found below the surface as it was first made. A rebuilt layer's shift of levels depends on the structure that its search ended in, which all the methods share. In 76 such layers a second search moved it by a mean 22% (0.24 eV) in r²SCAN+rVV10, and by up to 2 eV, with a change of sign. It moved 78 plain overlayers' shifts by a mean 4%, and seven of those by 0.05 to 0.5 eV."], "members": [{"member": "0.7 per nm², or 1/2 for each (1×1) cell of the unreconstructed face", "r²SCAN+rVV10": -0.85, "RPBE": -0.8, "rev-vdW-DF2": -0.83, "HSE06": -0.88}, {"member": "2.9 per nm², or 2 for each (1×1) cell of the unreconstructed face", "r²SCAN+rVV10": -0.26, "RPBE": -0.22, "rev-vdW-DF2": -0.32, "HSE06": -0.25}, {"member": "5.1 per nm², or 7/2 for each (1×1) cell of the unreconstructed face", "r²SCAN+rVV10": 0.07, "RPBE": 0.1, "rev-vdW-DF2": -0.02, "HSE06": 0.08}], "agreement": {"margin": 0.03, "all methods": {"on_each_member's_sign": {"agree": 2, "disagree": 0, "too_close_to_tell": 1}, "on_each_pair's_order": {"agree": 3, "disagree": 0}}, "RPBE against r²SCAN+rVV10": {"on_each_member's_sign": {"agree": 3, "disagree": 0}, "on_each_pair's_order": {"agree": 3, "disagree": 0}, "mean_difference": 0.04, "mean_absolute_difference_as_percent_of_the_mean_size": 10.2, "mean_absolute_difference_in_changes_between_members_as_percent_of_their_mean_size": 2.2}, "rev-vdW-DF2 against r²SCAN+rVV10": {"on_each_member's_sign": {"agree": 2, "disagree": 0, "too_close_to_tell": 1}, "on_each_pair's_order": {"agree": 3, "disagree": 0}, "mean_difference": -0.0433, "mean_absolute_difference_as_percent_of_the_mean_size": 14.4, "mean_absolute_difference_in_changes_between_members_as_percent_of_their_mean_size": 12.0}, "HSE06 against r²SCAN+rVV10": {"on_each_member's_sign": {"agree": 3, "disagree": 0}, "on_each_pair's_order": {"agree": 3, "disagree": 0}, "mean_difference": -0.00333, "mean_absolute_difference_as_percent_of_the_mean_size": 4.2, "mean_absolute_difference_in_changes_between_members_as_percent_of_their_mean_size": 4.3}}}, {"quantity": "the energy to take off GaBr₃(g), in eV", "methods_and_checks": ["r²SCAN+rVV10. Each value is one local removal from the lowest structure that a search found, with ligands from within 5 Å. What stays behind was only relaxed, so a value is an upper bound, and can jump by several eV between members with the atom that was within reach and how well its hole heals. All the methods share those structures, so their agreement doesn't make such a jump a trend in etching. None has been checked against a measurement. RPBE, rev-vdW-DF2 and HSE06 are single points on the r²SCAN+rVV10 structures and lattice, and of those only rev-vdW-DF2 has dispersion. The cell keeps the untreated lattice, so a modified layer can be strained. Energies have no zero-point, thermal or spin–orbit terms, and none is a barrier."], "members": [{"member": "2.9 per nm², or 2 for each (1×1) cell of the unreconstructed face", "note": "Bonds cut: 2 Ga–O and 2 Ga–Br. It had 2 of its 3 ligands, and took 1 from other atoms.", "r²SCAN+rVV10": 3.86, "RPBE": 1.6, "rev-vdW-DF2": 3.28, "HSE06": 2.69}, {"member": "5.1 per nm², or 7/2 for each (1×1) cell of the unreconstructed face", "note": "Bonds cut: 1 Ga–Br. It had 3 of its 3 ligands already.", "r²SCAN+rVV10": 0.85, "RPBE": -0.54, "rev-vdW-DF2": 0.64, "HSE06": 0.05}], "agreement": {"margin": 0.03, "all methods": {"on_each_member's_sign": {"agree": 1, "disagree": 1}, "on_each_pair's_order": {"agree": 1, "disagree": 0}}, "RPBE against r²SCAN+rVV10": {"on_each_member's_sign": {"agree": 1, "disagree": 1}, "on_each_pair's_order": {"agree": 1, "disagree": 0}, "mean_difference": -1.82, "mean_absolute_difference_as_percent_of_the_mean_size": 77.5, "mean_absolute_difference_in_changes_between_members_as_percent_of_their_mean_size": 28.9}, "rev-vdW-DF2 against r²SCAN+rVV10": {"on_each_member's_sign": {"agree": 2, "disagree": 0}, "on_each_pair's_order": {"agree": 1, "disagree": 0}, "mean_difference": -0.395, "mean_absolute_difference_as_percent_of_the_mean_size": 16.8, "mean_absolute_difference_in_changes_between_members_as_percent_of_their_mean_size": 12.3}, "HSE06 against r²SCAN+rVV10": {"on_each_member's_sign": {"agree": 2, "disagree": 0}, "on_each_pair's_order": {"agree": 1, "disagree": 0}, "mean_difference": -0.985, "mean_absolute_difference_as_percent_of_the_mean_size": 41.8, "mean_absolute_difference_in_changes_between_members_as_percent_of_their_mean_size": 12.3}}}]}